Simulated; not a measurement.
{"material": "R-3m CdCN₂(11-20) on Fm-3m Na₂S(110)", "family": "junctions of semiconductors and insulators", "design": {"substrate": "Na2S", "film": "CdCN2", "fit": 1}, "method": "One abrupt interface between two stoichiometric slabs in vacuum, at 0 K, with the film strained to the substrate. Indices are on the axes of each space group's standard setting. Each crystal was relaxed beforehand in r²SCAN+rVV10 in VASP. The learned potential PET-MAD ranked its faces and endings, and with D3 chose the arrangement, and but for magnetic metals and some other magnets set the film's thinning and inner displacements and each slab's far face, which DFT holds as they are. r²SCAN+rVV10 in our DFT code (PAW, 480 eV, dipole correction) relaxed up to 6 Å on each side of the interface, and the same atoms of each slab alone, for up to three pairs of endings. The values are those of the pair with the highest work of separation less the cost of its two cuts, which is the potential's less what the bare slabs gain in DFT. Band edges are those of the unstrained bulk crystals in HSE06, plus any spin–orbit shift from r²SCAN in VASP, lined up by the atoms' potentials in each slab's middle, and followed to the interface along any field there.", "check_against_measurements": {"summary": "The valence offsets were compared with published measurements on 103 pairs, whatever face was measured, and the conduction offsets on 40, many of them derived from measured gaps. They were 0.91 and 0.93 eV off (root mean square). Half of the valence offsets were within 0.38 eV, but 19 missed by over 1 eV, and the worst by 3.9 eV. Sorted afterwards, those with a face that is said to be made neutral by a partly filled plane, or with a warning of a field, did no better than predicting no change, and those with a gap of over 6 eV were about 1.2 eV off. The work and the dipole are unchecked. About a fifth of the library was added after this comparison: most of its magnets, ordered alloys and semimetals, every crystal of over 24 atoms, and those with Pr, Nd or a noble gas.", "properties": {"valence offset": {"bar": "missed, with a mean error in a change of 0.92 eV, against a bar of 0.35 and 1.76 for predicting no change", "least_change_taken_as_resolved": "0.95 eV"}, "conduction offset": {"bar": "missed, with a mean error in a change of 0.70 eV, against a bar of 0.35 and 1.42 for predicting no change", "least_change_taken_as_resolved": "0.95 eV"}}}, "known_limit": "Our DFT code often warns that a k-mesh, which is shifted off Γ, lacks the crystal's symmetry. For 107 bulk crystals with that warning, the HSE06 gaps were within 0.1 eV of VASP's. Its effect on the slabs is untested.", "warnings": ["Nothing tests how far the two crystals would react in time, or whether this interface could be grown. Other faces, endings or oxygen contents can give very different values."], "caution": "Some of these results are doubtful; see the notes after them.", "substrate": {"formula": "Na2S", "space_group": "Fm-3m", "lattice_lengths_A": [6.476, 6.476, 6.476], "face": "(110)", "cells_in_the_ending": 1, "outer_planes_before_relaxing": "Na₂S, Na₂S at 2.3 Å", "on_the_relaxed_bare_face": "each element's outermost atom lies at a depth of 0.0 Å for Na and 0.0 Å for S", "hse06_gap_eV": 3.59, "r2scan_rvv10_gap_without_spin_orbit_coupling_eV": 3.07, "spin_orbit_coupling_included": false, "bare_ionisation_energy_eV": 5.49, "bare_electron_affinity_eV": 1.91}, "film": {"formula": "CdCN2", "space_group": "R-3m", "lattice_lengths_A": [3.533, 3.533, 14.586], "face": "(11-20)", "cells_in_the_ending": 1, "outer_planes_before_relaxing": "CdCN₂, CdCN₂ at 1.8 Å", "on_the_relaxed_bare_face": "each element's outermost atom lies at a depth of 0.0 Å for C, 0.0 Å for N and 0.2 Å for Cd", "note": "The lattice lengths are the unstrained crystal's, and the bare levels the strained film's.", "hse06_gap_eV": 3.6, "r2scan_rvv10_gap_without_spin_orbit_coupling_eV": 2.73, "spin_orbit_coupling_included": true, "bare_ionisation_energy_eV": 5.54, "bare_electron_affinity_eV": 1.94}, "fit": "3 cells of CdCN₂(11-20) on 3 of Na₂S(110), with [2-201] along [001], in 89.0 Å² and 204 atoms; the film is strained by +3.8% and −4.0% in the plane and +0.4% along its normal", "values": {"valence_offset_eV": 0.17, "conduction_offset_eV": 0.19, "work_of_separation_J_per_m2": 0.84, "shortest_distance_across_A": 2.37, "interface_dipole_eV": 0.22, "alignment": "staggered (type II), with the lower conduction edge in Na₂S and the higher valence edge in CdCN₂"}, "standard_errors": {}, "definitions": {"valence_offset_eV": "The film's valence edge less the substrate's.", "conduction_offset_eV": "The film's conduction edge less the substrate's.", "work_of_separation_J_per_m2": "The energy to part the interface into two relaxed slabs, with the film still strained.", "shortest_distance_across_A": "The shortest distance between an atom of the substrate and one of the film.", "interface_dipole_eV": "How far joining raises the film's levels against the substrate's, from where a common vacuum level puts them."}, "search": ["the learned potential PET-MAD, with D3's dispersion, relaxed 32 placings, and has a work of separation of 0.86 J/m² for this one", "Na₂S ends, before relaxing and in one cell of its face, in Na₂S, Na₂S at 2.3 Å", "CdCN₂ ends, before relaxing and in one cell of its face, in CdCN₂, CdCN₂ at 1.8 Å"], "other_endings": [], "bonding": "shortest distance across 2.37 Å (N–Na, the film's atom first); contacts within 1.17 times their covalent radii and 0.7 Å of both atoms' shortest: N–Na 10.1 per nm² at 2.37–2.65 Å, Cd–S 3.4 per nm² at 2.39–2.51 Å, C–Na 1.1 per nm² at 2.78 Å, Cd–Na 1.1 per nm² at 2.91 Å", "structure": {"cell_A": [[0.0, 6.476, 0.0], [-13.737, 0.0, 0.0], [0.0, 0.0, 50.4]], "symbols": "Na Na S Na Na S Na Na S Na Na S Na Na S Na Na S Na Na S Na Na S Na Na S Na Na S Na Na S Na Na S Na Na S Na Na S Na Na S Na Na S Na Na S Na Na S Na Na S Na Na S Na Na S Na Na S Na Na S Na Na S Cd C N N Cd C N N Cd C N N Cd C N N Cd C N N Cd C N N Cd C N N Cd C N N Cd C N N Cd C N N Cd C N N Cd C N N Cd C N N Cd C N N Cd C N N Cd C N N Cd C N N Cd C N N Cd C N N Cd C N N Cd C N N Cd C N N Cd C N N Cd C N N Cd C N N Cd C N N Cd C N N Cd C N N Cd C N N Cd C N N Cd C N N Cd C N N Cd C N N", "substrate_atoms": 72, "positions_from_the_learned_potential_A": [[-9.15, 4.72, 7.34], [-9.16, 1.75, 7.33], [-6.86, 3.24, 7.36], [-6.87, 1.63, 9.59], [-6.87, 4.85, 9.59], [-9.16, 0.0, 9.51], [-9.16, 4.86, 11.86], [-9.16, 1.62, 11.86], [-6.87, 3.24, 11.86], [-6.87, 1.62, 14.15], [-6.87, 4.86, 14.15], [-9.16, 0.0, 14.15], [-9.16, 4.86, 16.44], [-9.16, 1.62, 16.44], [-6.87, 3.24, 16.44], [-6.87, 1.62, 18.73], [-6.87, 4.86, 18.73], [-9.16, 0.0, 18.73], [-9.21, 4.61, 20.92], [-9.21, 1.42, 21.09], [-6.89, 3.25, 21.0], [-6.91, 1.76, 23.33], [-6.59, 5.06, 23.26], [-9.32, 5.86, 23.24], [-4.58, 4.72, 7.34], [-4.58, 1.75, 7.33], [-2.28, 3.24, 7.36], [-2.29, 1.63, 9.59], [-2.29, 4.85, 9.59], [-4.58, 0.0, 9.51], [-4.58, 4.86, 11.86], [-4.58, 1.62, 11.86], [-2.29, 3.24, 11.86], [-2.29, 1.62, 14.15], [-2.29, 4.86, 14.15], [-4.58, 0.0, 14.15], [-4.58, 4.86, 16.44], [-4.58, 1.62, 16.44], [-2.29, 3.24, 16.44], [-2.29, 1.62, 18.73], [-2.29, 4.86, 18.73], [-4.58, 0.0, 18.73], [-4.51, 4.99, 21.08], [-4.54, 1.86, 20.89], [-2.26, 3.37, 20.98], [-2.16, 2.05, 23.35], [-2.45, 5.12, 23.57], [-4.47, 0.49, 23.14], [-13.73, 4.72, 7.34], [-13.73, 1.75, 7.33], [-11.44, 3.24, 7.36], [-11.45, 1.63, 9.59], [-11.45, 4.85, 9.59], [-0.0, 0.0, 9.51], [-13.74, 4.86, 11.86], [0.0, 1.62, 11.86], [-11.45, 3.24, 11.86], [-11.45, 1.62, 14.15], [-11.45, 4.86, 14.15], [0.0, 0.0, 14.15], [0.0, 4.86, 16.44], [-13.74, 1.62, 16.44], [-11.45, 3.24, 16.44], [-11.45, 1.62, 18.73], [-11.45, 4.86, 18.73], [0.0, 0.0, 18.73], [-13.72, 4.84, 20.98], [-0.01, 1.67, 20.97], [-11.47, 3.12, 21.04], [-11.2, 1.52, 23.67], [-11.76, 4.55, 23.42], [-0.01, 0.05, 23.14], [-4.37, 2.33, 42.83], [-13.52, 3.41, 43.07], [-0.32, 4.52, 43.04], [-12.99, 2.3, 43.06], [-2.08, 4.49, 41.42], [-2.08, 1.25, 41.23], [-2.74, 2.28, 41.21], [-10.58, 4.54, 41.22], [-4.37, 2.33, 39.47], [-13.53, 3.41, 39.53], [-0.52, 4.4, 39.53], [-12.8, 2.42, 39.54], [-2.08, 4.49, 37.76], [-2.08, 1.26, 37.75], [-2.78, 2.26, 37.75], [-10.54, 4.57, 37.76], [-4.37, 2.33, 35.98], [-13.53, 3.41, 35.98], [-0.49, 4.42, 35.98], [-12.83, 2.41, 35.98], [-2.08, 4.49, 34.21], [-2.08, 1.26, 34.21], [-2.78, 2.26, 34.21], [-10.54, 4.57, 34.21], [-4.37, 2.33, 32.43], [-13.53, 3.41, 32.43], [-0.49, 4.42, 32.43], [-12.83, 2.41, 32.44], [-2.08, 4.49, 30.66], [-2.08, 1.26, 30.66], [-2.78, 2.26, 30.66], [-10.54, 4.57, 30.66], [-4.38, 2.33, 28.95], [-13.55, 3.45, 28.79], [-0.56, 4.42, 28.75], [-12.8, 2.48, 28.84], [-2.31, 4.56, 27.03], [-2.18, 1.24, 27.06], [-3.02, 2.13, 27.04], [-10.5, 4.76, 27.11], [-13.55, 0.59, 25.48], [-0.15, 3.36, 25.22], [-1.3, 3.76, 25.14], [-12.74, 2.87, 25.24], [-8.95, 4.49, 42.83], [-4.36, 5.57, 43.07], [-4.89, 0.2, 43.04], [-3.83, 4.46, 43.06], [-6.66, 0.17, 41.42], [-6.66, 3.41, 41.23], [-7.32, 4.44, 41.21], [-1.42, 0.22, 41.22], [-8.95, 4.49, 39.47], [-4.37, 5.57, 39.53], [-5.09, 0.08, 39.53], [-3.65, 4.58, 39.54], [-6.66, 0.18, 37.76], [-6.66, 3.41, 37.75], [-7.36, 4.42, 37.75], [-1.38, 0.25, 37.76], [-8.95, 4.49, 35.98], [-4.37, 5.57, 35.98], [-5.07, 0.1, 35.98], [-3.67, 4.57, 35.98], [-6.66, 0.18, 34.21], [-6.66, 3.41, 34.21], [-7.36, 4.42, 34.21], [-1.38, 0.25, 34.21], [-8.95, 4.49, 32.43], [-4.37, 5.57, 32.43], [-5.07, 0.1, 32.43], [-3.67, 4.57, 32.44], [-6.66, 0.18, 30.66], [-6.66, 3.41, 30.66], [-7.36, 4.42, 30.66], [-1.38, 0.25, 30.66], [-8.94, 4.49, 28.9], [-4.34, 5.54, 28.99], [-5.06, 0.05, 29.01], [-3.61, 4.55, 28.96], [-6.53, 6.46, 27.21], [-6.68, 3.34, 27.11], [-7.44, 4.32, 27.0], [-1.35, 0.33, 27.07], [-4.6, 1.64, 25.41], [-4.7, 4.65, 25.35], [-4.41, 5.55, 26.15], [-4.95, 3.75, 24.53], [-13.53, 0.18, 42.83], [-8.94, 1.25, 43.07], [-9.47, 2.36, 43.04], [-8.41, 0.14, 43.06], [-11.24, 2.33, 41.42], [-11.24, 5.57, 41.23], [-11.9, 0.12, 41.21], [-6.0, 2.38, 41.22], [-13.53, 0.17, 39.47], [-8.95, 1.25, 39.53], [-9.67, 2.24, 39.53], [-8.22, 0.26, 39.54], [-11.24, 2.33, 37.76], [-11.24, 5.57, 37.75], [-11.94, 0.1, 37.75], [-5.96, 2.41, 37.76], [-13.53, 0.18, 35.98], [-8.95, 1.26, 35.98], [-9.65, 2.26, 35.98], [-8.25, 0.25, 35.98], [-11.24, 2.33, 34.21], [-11.24, 5.57, 34.21], [-11.94, 0.1, 34.21], [-5.96, 2.41, 34.21], [-13.53, 0.18, 32.43], [-8.95, 1.26, 32.43], [-9.65, 2.26, 32.43], [-8.25, 0.25, 32.44], [-11.24, 2.33, 30.66], [-11.24, 5.57, 30.66], [-11.94, 0.1, 30.66], [-5.96, 2.41, 30.66], [-13.55, 0.21, 28.9], [-8.95, 1.26, 28.85], [-9.68, 2.25, 28.84], [-8.23, 0.26, 28.89], [-11.2, 2.5, 27.03], [-11.24, 5.73, 27.06], [-11.99, 0.22, 27.04], [-5.93, 2.4, 27.27], [-9.0, 4.6, 25.35], [-8.6, 1.62, 25.44], [-9.6, 2.37, 25.31], [-7.64, 0.88, 25.49]], "relaxed_positions_A": [[-9.15, 4.72, 7.34], [-9.16, 1.75, 7.33], [-6.86, 3.24, 7.36], [-6.87, 1.63, 9.59], [-6.87, 4.85, 9.59], [-9.16, 0.0, 9.51], [-9.16, 4.86, 11.86], [-9.16, 1.62, 11.86], [-6.87, 3.24, 11.86], [-6.87, 1.62, 14.15], [-6.87, 4.86, 14.15], [-9.16, 0.0, 14.15], [-9.16, 4.86, 16.44], [-9.16, 1.62, 16.44], [-6.87, 3.24, 16.44], [-6.87, 1.62, 18.73], [-6.87, 4.86, 18.73], [-9.16, 0.0, 18.73], [-9.22, 4.64, 20.96], [-9.13, 1.48, 21.08], [-6.89, 3.27, 20.95], [-6.58, 2.36, 23.4], [-6.69, 5.61, 23.62], [-9.51, 5.71, 23.37], [-4.58, 4.72, 7.34], [-4.58, 1.75, 7.33], [-2.28, 3.24, 7.36], [-2.29, 1.63, 9.59], [-2.29, 4.85, 9.59], [-4.58, 0.0, 9.51], [-4.58, 4.86, 11.86], [-4.58, 1.62, 11.86], [-2.29, 3.24, 11.86], [-2.29, 1.62, 14.15], [-2.29, 4.86, 14.15], [-4.58, 0.0, 14.15], [-4.58, 4.86, 16.44], [-4.58, 1.62, 16.44], [-2.29, 3.24, 16.44], [-2.29, 1.62, 18.73], [-2.29, 4.86, 18.73], [-4.58, 0.0, 18.73], [-4.59, 5.0, 21.13], [-4.53, 1.86, 20.85], [-2.26, 3.4, 21.02], [-2.07, 2.05, 23.37], [-2.45, 5.1, 23.57], [-4.39, 0.59, 23.17], [-13.73, 4.72, 7.34], [-13.73, 1.75, 7.33], [-11.44, 3.24, 7.36], [-11.45, 1.63, 9.59], [-11.45, 4.85, 9.59], [-0.0, 0.0, 9.51], [-13.74, 4.86, 11.86], [0.0, 1.62, 11.86], [-11.45, 3.24, 11.86], [-11.45, 1.62, 14.15], [-11.45, 4.86, 14.15], [0.0, 0.0, 14.15], [0.0, 4.86, 16.44], [-13.74, 1.62, 16.44], [-11.45, 3.24, 16.44], [-11.45, 1.62, 18.73], [-11.45, 4.86, 18.73], [0.0, 0.0, 18.73], [-13.72, 4.85, 20.95], [-0.01, 1.67, 20.95], [-11.47, 3.08, 21.07], [-11.18, 1.48, 23.65], [-11.91, 4.45, 23.46], [-0.03, 0.05, 23.15], [-4.38, 2.3, 42.84], [-13.53, 3.38, 43.08], [-0.32, 4.48, 43.05], [-13.0, 2.27, 43.07], [-2.08, 4.45, 41.43], [-2.09, 1.22, 41.24], [-2.74, 2.25, 41.22], [-10.59, 4.5, 41.23], [-4.38, 2.3, 39.48], [-13.53, 3.38, 39.54], [-0.52, 4.37, 39.54], [-12.81, 2.39, 39.55], [-2.09, 4.46, 37.76], [-2.09, 1.22, 37.76], [-2.79, 2.23, 37.76], [-10.55, 4.53, 37.77], [-4.38, 2.3, 35.99], [-13.54, 3.38, 35.99], [-0.5, 4.38, 35.99], [-12.84, 2.37, 35.99], [-2.09, 4.46, 34.22], [-2.09, 1.22, 34.22], [-2.79, 2.23, 34.22], [-10.55, 4.53, 34.22], [-4.38, 2.3, 32.44], [-13.54, 3.38, 32.44], [-0.5, 4.38, 32.44], [-12.84, 2.37, 32.45], [-2.09, 4.46, 30.67], [-2.09, 1.22, 30.67], [-2.79, 2.23, 30.67], [-10.55, 4.53, 30.67], [-4.39, 2.31, 28.96], [-13.56, 3.41, 28.82], [-0.56, 4.4, 28.77], [-12.82, 2.43, 28.87], [-2.33, 4.57, 27.05], [-2.2, 1.25, 27.07], [-3.05, 2.13, 27.05], [-10.53, 4.65, 27.16], [-13.54, 0.46, 25.49], [-0.12, 3.32, 25.3], [-1.25, 3.79, 25.2], [-12.73, 2.8, 25.3], [-8.95, 4.46, 42.84], [-4.37, 5.54, 43.08], [-4.9, 0.17, 43.05], [-3.84, 4.42, 43.07], [-6.66, 0.14, 41.43], [-6.67, 3.38, 41.24], [-7.32, 4.41, 41.22], [-1.43, 0.19, 41.23], [-8.96, 4.46, 39.48], [-4.38, 5.54, 39.54], [-5.1, 0.05, 39.54], [-3.65, 4.55, 39.55], [-6.67, 0.14, 37.76], [-6.67, 3.38, 37.76], [-7.37, 4.38, 37.76], [-1.39, 0.22, 37.77], [-8.96, 4.46, 35.99], [-4.38, 5.54, 35.99], [-5.08, 0.07, 35.99], [-3.68, 4.53, 35.99], [-6.67, 0.14, 34.22], [-6.67, 3.38, 34.22], [-7.37, 4.38, 34.22], [-1.39, 0.22, 34.22], [-8.96, 4.46, 32.44], [-4.38, 5.54, 32.44], [-5.08, 0.07, 32.44], [-3.68, 4.53, 32.45], [-6.67, 0.14, 30.67], [-6.67, 3.38, 30.67], [-7.37, 4.38, 30.67], [-1.39, 0.22, 30.67], [-8.95, 4.45, 28.91], [-4.36, 5.52, 29.01], [-5.08, 0.03, 29.02], [-3.63, 4.54, 28.98], [-6.53, 6.44, 27.19], [-6.71, 3.33, 27.17], [-7.46, 4.32, 27.03], [-1.36, 0.34, 27.09], [-4.62, 1.64, 25.43], [-4.75, 4.67, 25.36], [-4.38, 5.54, 26.15], [-5.11, 3.81, 24.56], [-13.53, 0.14, 42.84], [-8.95, 1.22, 43.08], [-9.48, 2.33, 43.05], [-8.42, 0.11, 43.07], [-11.24, 2.29, 41.43], [-11.25, 5.53, 41.24], [-11.9, 0.09, 41.22], [-6.01, 2.35, 41.23], [-13.54, 0.14, 39.48], [-8.96, 1.22, 39.54], [-9.68, 2.21, 39.54], [-8.23, 0.23, 39.55], [-11.25, 2.3, 37.76], [-11.25, 5.54, 37.76], [-11.95, 0.07, 37.76], [-5.97, 2.37, 37.77], [-13.54, 0.14, 35.99], [-8.96, 1.22, 35.99], [-9.66, 2.23, 35.99], [-8.26, 0.22, 35.99], [-11.25, 2.3, 34.22], [-11.25, 5.54, 34.22], [-11.95, 0.07, 34.22], [-5.97, 2.37, 34.22], [-13.54, 0.14, 32.44], [-8.96, 1.22, 32.44], [-9.66, 2.23, 32.44], [-8.26, 0.22, 32.45], [-11.25, 2.3, 30.67], [-11.25, 5.54, 30.67], [-11.95, 0.07, 30.67], [-5.97, 2.37, 30.67], [-13.56, 0.17, 28.92], [-8.95, 1.21, 28.87], [-9.68, 2.2, 28.88], [-8.23, 0.22, 28.87], [-11.2, 2.37, 27.06], [-11.27, 5.62, 27.11], [-12.01, 0.12, 27.07], [-5.98, 2.38, 27.33], [-9.05, 4.43, 25.39], [-8.46, 1.49, 25.39], [-9.5, 2.17, 25.41], [-7.42, 0.85, 25.28]], "largest_force_eV_per_A": 0.025}, "notes_on_the_results": {"warnings": ["The joined cell has rearranged, moving an atom of N in CdCN₂ by 1.8 Å, and another search could end elsewhere."]}, "run_times": ["structure search with the learned potential PET-MAD and D3 (204 atoms): 605 s on 16 vCPUs (AMD EPYC).", "r²SCAN+rVV10 potentials and edges of a bulk crystal in our DFT code, 2 runs (3 to 4 atoms): 4 s each on 16 vCPUs (AMD EPYC).", "HSE06 band edges of a bulk crystal in our DFT code, 2 runs (3 to 4 atoms): 6 s each on 16 vCPUs (AMD EPYC).", "r²SCAN+rVV10 relaxation of a slab in our DFT code, 3 runs (72 to 204 atoms): 85 to 927 s each on 16 vCPUs (AMD EPYC, Intel Xeon).", "r²SCAN+rVV10 single point of a slab in our DFT code, 3 runs (72 to 204 atoms): 18 to 240 s each on 16 vCPUs (AMD EPYC, Intel Xeon)."]}